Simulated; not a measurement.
{"subject": "a clean grain boundary", "material": "Ge (diamond)", "boundary": "Σ3 (55-7)/(-1-13)[1-10] asymmetric tilt boundary", "method": "Plane-wave PAW DFT in our DFT code, at 0 K, without vibrations or spin–orbit coupling. The cell is a periodic bicrystal of 232 atoms, with two equivalent boundaries about 17 Å apart. r²SCAN relaxed its atoms (to 0.01 eV/Å, from a shaken start in place of the program's test for saddles) and its third vector, with the other two held at r²SCAN's bulk lattice. The boundary's energy is the bicrystal's excess over the perfect crystal, on the same k-points in the plane. The work of separation is the energy to part one boundary into two faces in the same repeat, so it has no plastic work and no larger reconstruction. The faces are as the cut leaves them, and may keep part of the boundary. r²SCAN relaxed the faces on a coarser mesh, and their energy is on the bicrystal's. The values in HSE06 and PBEsol are single points on r²SCAN's structures, scaled evenly to each method's own bulk volume. The bicrystal's mesh has 3 k-points (2 in HSE06), a Gaussian smearing of 0.01 eV is extrapolated to none, and the smooth cutoff's middle is 450 eV in r²SCAN, 300 eV in HSE06 and 450 eV in PBEsol. The search for lower electronic states was on for these energies.", "search": "Potentials only proposed the structures. 4,869 trials, many with annealing, varied the grains' slide and the boundary's number of atoms, in repeats of up to 2 coincidence cells. Most ran on Tersoff's and Kumagai's potentials for silicon, scaled to this lattice, and the learned potential PET-MAD ranked the best. The first two searches, which were independent, did not end on the same energy. r²SCAN relaxed 5 candidates, and this is the lowest that ended soundly, or the simplest within 0.003 J/m² plus 0.7% of it. The cut is the weakest that the potential found among 137 flat and wavy ones, with the two weakest compared in r²SCAN.", "lab_check": "Our energies of semiconductors' boundaries have no lab check, as we found no usable measurement in Si or Ge.", "our_tests": "These are of samples from all our crystals. Of 62 boundaries searched again, about three times as long and from other seeds, 4 fell by 3 to 5% in energy and no other by over 1%. In 30, grains 1.7 times as thick changed the energy by 1.3% on average (at most 6.5%), and the excess volume by 0.03 Å (10% of its mean). Relaxing 13 again, with no symmetry and the program's own tolerances and test for saddles, left 12 within 0.5%, while one grain of the other transformed. On six, VASP's r²SCAN was within 3% of our DFT code's in the work of separation, and in the energy within 4%, or 0.003 J/m² for a twin of 0.02.", "doubts": ["Its work of separation is an upper bound, as a larger repeat or a further search may find a weaker cut.", "Some of these results are doubtful; see the notes after them."], "geometry": {"disorientation_deg": 60.0, "lower_grain's_directions": {"x": "[1-10]", "y": "[-7 -7 -10]"}, "r²SCAN_lattice_constants_A": [5.677, 5.677, 5.677], "in_series": ["the misorientation of the (111) twin, on other planes through [1-10], at 80.0° (the plane's inclination to (111))"]}, "boundary_energy_J_m2": {"r²SCAN": 0.516, "HSE06": 0.492, "PBEsol": 0.422}, "work_of_separation_J_m2": {"r²SCAN": 1.91, "HSE06": 1.86, "PBEsol": 1.77}, "agreement": "The methods agree on the sign of the boundary's energy, and span 18% of r²SCAN's value. The methods agree on the sign of the work of separation, and span 7% of r²SCAN's value.", "r²SCAN_plain_faces": {"about": "r²SCAN relaxed the perfect crystal's slab, 14 Å thick or more and in its smallest repeat, at the flat cut on this plane that the potential found weakest. Where the grains' planes differ, it's the mean of their two slabs. The work to those faces is the work of that cleaving less the boundary's energy.", "work_of_cleaving_the_perfect_crystal_J_m2": 2.53, "work_of_separation_to_those_faces_J_m2": 2.01}, "r²SCAN_form": {"about": "A bond joins atoms within 3.07 Å. An atom is disturbed if its nearest shells, of twelve or more atoms, lie, as a root mean square, over a tenth of the shortest bond from their places in either grain. A hole's radius is the distance from its middle to the nearest nucleus. Counts are for one boundary.", "excess_volume_A3_per_A2": 0.28, "repeat_in_coincidence_cells": 2, "repeat's_area_A2": 160.3, "the_boundary's_plane_is": "no mirror or glide plane", "disturbed_atoms_per_nm2": 42.4, "net_bonds_missing_per_nm2": -0.6, "bonds_cut_in_separation_per_nm2": 10.0, "shortest_distances_A": {"bicrystal": {"Ge–Ge": 2.4}, "bulk": {"Ge–Ge": 2.46}}, "roomiest_hole's_radius_A": {"bicrystal": 3.06, "bulk": 2.46}}, "r²SCAN_sites": {"about": "The 12 most disturbed of the boundary's unlike sites, and then the bulk's.", "columns": ["element", "height_over_the_boundary_A", "in_each_repeat", "bonds", "shortest_bond_A", "mean_bond_A", "voronoi_volume_A3", "bader_charge_e"], "rows": [["Ge", -1.15, 1, 4, 2.48, 2.49, 25.3, 0.0], ["Ge", -1.15, 1, 4, 2.48, 2.49, 25.3, 0.0], ["Ge", 1.18, 1, 4, 2.47, 2.52, 26.3, 0.02], ["Ge", 1.18, 1, 4, 2.47, 2.52, 26.3, 0.02], ["Ge", 2.92, 1, 4, 2.47, 2.52, 25.6, 0.01], ["Ge", 2.92, 1, 4, 2.48, 2.52, 25.7, 0.01], ["Ge", 0.56, 1, 4, 2.46, 2.49, 24.5, -0.02], ["Ge", 0.56, 1, 4, 2.46, 2.49, 24.5, -0.01], ["Ge", 0.99, 1, 4, 2.44, 2.46, 23.1, -0.01], ["Ge", -0.67, 1, 4, 2.42, 2.45, 22.6, -0.01], ["Ge", 0.96, 1, 4, 2.43, 2.46, 22.9, -0.01], ["Ge", -0.74, 1, 4, 2.47, 2.48, 23.6, -0.01], ["Ge", "bulk", null, 4, 2.46, 2.46, 22.9, 0.0]]}, "band_edges_eV": "None are given. The boundary has a row of atoms with five bonds, whose band may cross the Fermi level between the sampled k-points.", "r²SCAN_other_forms": [{"repeat_in_coincidence_cells": 2, "boundary_energy_J_m2": 0.535, "excess_volume_A3_per_A2": 0.4}, {"repeat_in_coincidence_cells": 2, "boundary_energy_J_m2": 0.552, "excess_volume_A3_per_A2": 0.24}], "r²SCAN_structure": {"about": "The relaxed bicrystal, in Cartesian Å. One boundary lies at z = 16.82, and the other at about 0.", "cell": [[8.028, 0.0, 0.0], [2.007, 19.969, 0.0], [-4.004, 1.121, 33.648]], "atoms": ["Ge 4.01 15.47 0.48", "Ge 8.02 15.59 0.54", "Ge 8.02 10.73 0.58", "Ge 4.02 10.74 0.59", "Ge 2.00 19.03 0.95", "Ge 6.02 19.02 0.95", "Ge 1.99 14.25 1.16", "Ge 6.04 14.26 1.18", "Ge 4.01 17.67 1.46", "Ge 8.03 17.78 1.72", "Ge 3.95 3.36 1.86", "Ge 8.08 3.36 1.86", "Ge 3.30 1.02 2.31", "Ge 0.71 1.02 2.31", "Ge 2.00 6.93 2.31", "Ge 6.02 6.78 2.40", "Ge 2.00 4.51 2.82", "Ge 6.02 4.32 2.83", "Ge 8.01 10.24 3.01", "Ge 4.03 10.24 3.02", "Ge 8.01 7.82 3.40", "Ge 4.02 7.82 3.41", "Ge 2.00 13.71 3.56", "Ge 6.02 13.73 3.57", "Ge 4.01 17.19 3.97", "Ge 2.00 11.27 3.97", "Ge 6.02 11.30 3.99", "Ge 8.03 17.19 4.13", "Ge 4.00 14.76 4.51", "Ge 8.03 14.74 4.54", "Ge 3.94 0.61 4.67", "Ge 0.07 0.61 4.67", "Ge 5.98 18.16 5.08", "Ge 2.05 18.17 5.08", "Ge 2.01 4.04 5.25", "Ge 6.02 4.03 5.26", "Ge 6.02 1.60 5.58", "Ge 2.01 1.63 5.77", "Ge 8.03 7.44 5.83", "Ge 4.01 7.44 5.83", "Ge 0.00 5.03 6.26", "Ge 4.01 5.03 6.26", "Ge 2.01 10.89 6.40", "Ge 6.02 10.89 6.41", "Ge 6.02 8.46 6.81", "Ge 2.00 8.47 6.81", "Ge 4.01 14.34 6.94", "Ge 8.03 14.34 6.96", "Ge 4.01 11.92 7.38", "Ge 8.03 11.92 7.39", "Ge 5.98 17.76 7.51", "Ge 2.04 17.76 7.51", "Ge 6.01 15.34 7.94", "Ge 2.01 15.35 7.95", "Ge 6.02 1.19 8.03", "Ge 2.01 1.23 8.19", "Ge 8.03 18.74 8.44", "Ge 4.02 18.78 8.59", "Ge -0.01 4.62 8.68", "Ge 4.02 4.62 8.68", "Ge -0.04 2.21 9.11", "Ge 4.05 2.21 9.12", "Ge 2.00 8.05 9.24", "Ge 6.02 8.05 9.24", "Ge 2.01 5.63 9.66", "Ge 6.02 5.63 9.68", "Ge 0.00 11.50 9.81", "Ge 4.01 11.51 9.81", "Ge 4.01 9.08 10.21", "Ge 0.00 9.08 10.22", "Ge 6.02 14.94 10.36", "Ge 2.01 14.94 10.37", "Ge 6.03 12.53 10.79", "Ge 2.00 12.53 10.80", "Ge 8.03 18.34 10.85", "Ge 4.02 18.36 11.04", "Ge 4.02 15.94 11.36", "Ge 8.03 15.92 11.37", "Ge -0.04 1.80 11.54", "Ge 4.06 1.81 11.54", "Ge 1.94 19.36 11.96", "Ge 6.09 19.36 11.96", "Ge 2.00 5.22 12.08", "Ge 6.03 5.21 12.11", "Ge 2.01 2.78 12.50", "Ge 4.02 8.67 12.63", "Ge 0.00 8.70 12.65", "Ge 6.03 2.78 12.66", "Ge 4.02 6.24 13.05", "Ge 0.01 6.26 13.07", "Ge 6.02 12.15 13.22", "Ge 2.02 12.15 13.22", "Ge 6.00 9.73 13.61", "Ge 2.03 9.73 13.61", "Ge 4.02 15.65 13.79", "Ge 0.00 15.46 13.80", "Ge 4.02 13.19 14.23", "Ge 0.01 13.04 14.31", "Ge 1.30 18.95 14.31", "Ge 6.74 18.95 14.31", "Ge 1.95 16.61 14.76", "Ge 6.08 16.61 14.76", "Ge 2.01 2.19 14.90", "Ge 6.02 2.30 15.16", "Ge 4.00 5.71 15.45", "Ge 0.02 5.72 15.46", "Ge 4.01 0.94 15.67", "Ge 0.01 0.94 15.67", "Ge 6.02 9.23 16.03", "Ge 2.01 9.24 16.04", "Ge 2.01 4.38 16.09", "Ge 6.02 4.50 16.15", "Ge 4.02 12.63 16.64", "Ge 0.00 12.59 16.81", "Ge 4.01 7.75 16.82", "Ge 0.01 7.76 16.85", "Ge 2.02 16.08 17.15", "Ge 6.01 16.08 17.15", "Ge 5.97 11.33 17.38", "Ge 2.06 11.34 17.39", "Ge 4.02 14.78 17.78", "Ge 0.00 14.82 17.82", "Ge 2.72 20.33 18.00", "Ge 5.31 20.33 18.00", "Ge 2.02 7.16 18.39", "Ge 6.02 7.18 18.39", "Ge 2.02 4.72 18.53", "Ge 6.02 4.75 18.59", "Ge 2.08 18.03 18.67", "Ge 5.96 18.03 18.67", "Ge 5.31 10.80 19.75", "Ge 2.72 10.79 19.75", "Ge 0.02 4.09 19.78", "Ge 4.01 4.07 19.79", "Ge 0.00 17.65 19.94", "Ge 4.02 17.49 20.06", "Ge 0.06 1.64 20.08", "Ge 3.96 1.64 20.08", "Ge 4.02 15.07 20.23", "Ge 0.01 15.19 20.23", "Ge 5.95 8.50 20.39", "Ge 2.08 8.49 20.40", "Ge -2.00 1.12 21.35", "Ge 6.03 14.48 21.46", "Ge 2.00 14.47 21.46", "Ge 2.01 1.16 21.50", "Ge 0.00 7.89 21.58", "Ge 4.03 7.73 21.67", "Ge 5.98 12.05 21.79", "Ge 2.05 12.04 21.80", "Ge 0.01 5.41 21.89", "Ge 4.02 5.31 21.95", "Ge 0.01 18.76 22.06", "Ge 4.02 18.76 22.11", "Ge 0.00 11.40 23.04", "Ge 4.03 11.46 23.17", "Ge -1.98 4.80 23.21", "Ge 1.99 4.80 23.22", "Ge 6.04 18.12 23.32", "Ge 2.00 18.11 23.32", "Ge -1.98 2.37 23.50", "Ge 2.00 2.37 23.61", "Ge 6.03 15.68 23.62", "Ge 2.01 15.67 23.63", "Ge -0.01 9.04 23.73", "Ge 4.04 9.05 23.74", "Ge 4.05 1.78 24.82", "Ge -0.02 1.73 24.84", "Ge 0.00 15.07 24.91", "Ge 4.02 15.07 24.91", "Ge 2.01 8.45 24.97", "Ge -2.00 8.46 25.07", "Ge 0.01 12.63 25.20", "Ge 4.02 12.65 25.30", "Ge 2.01 6.02 25.36", "Ge -2.00 6.02 25.37", "Ge 6.05 19.36 25.43", "Ge 1.99 19.31 25.45", "Ge 1.99 12.04 26.53", "Ge -1.98 12.05 26.54", "Ge 4.02 5.42 26.64", "Ge 0.00 5.41 26.65", "Ge 4.04 18.72 26.66", "Ge -0.01 18.72 26.77", "Ge 4.03 2.98 26.95", "Ge -0.01 2.97 26.95", "Ge 4.04 16.29 27.05", "Ge -0.02 16.29 27.06", "Ge 2.01 9.63 27.10", "Ge -2.00 9.69 27.24", "Ge 2.01 2.33 28.17", "Ge -2.00 2.33 28.21", "Ge 2.02 15.79 28.33", "Ge 6.02 15.68 28.39", "Ge 3.98 9.06 28.47", "Ge 0.05 9.04 28.48", "Ge 2.00 13.36 28.60", "Ge -1.99 13.20 28.69", "Ge 4.02 19.93 28.77", "Ge 4.03 6.62 28.81", "Ge 0.00 6.61 28.81", "Ge 0.00 19.97 28.92", "Ge 3.95 12.60 29.87", "Ge 0.08 12.59 29.88", "Ge -2.00 5.90 30.05", "Ge 2.01 6.02 30.05", "Ge 2.07 19.45 30.19", "Ge 5.97 19.45 30.20", "Ge 2.01 3.60 30.21", "Ge -2.00 3.45 30.33", "Ge 2.02 17.02 30.49", "Ge -2.02 17.00 30.49", "Ge 3.31 10.30 30.53", "Ge 0.72 10.29 30.53", "Ge 0.07 3.06 31.61", "Ge 3.95 3.06 31.61", "Ge 0.01 16.34 31.68", "Ge 4.02 16.37 31.74", "Ge 0.01 13.91 31.88", "Ge 4.01 13.93 31.88", "Ge 2.72 20.73 32.27", "Ge 5.32 20.73 32.27", "Ge -2.00 6.27 32.46", "Ge 2.01 6.31 32.49", "Ge 3.97 9.75 32.89", "Ge 0.06 9.76 32.89", "Ge 0.02 5.01 33.12", "Ge 4.01 5.01 33.13", "Ge -2.01 13.33 33.43", "Ge 2.02 13.34 33.45", "Ge -2.00 8.50 33.46", "Ge 2.01 8.46 33.63"]}, "notes_on_the_results": {"doubts": ["Few or none of the search's random starts led straight to this form, so a lower one may well exist.", "On the final mesh the cleaved cell has a force of 0.5 eV/Å left.", "The grains are distorted even in their middles (an atom's neighbours lie up to 0.13 Å from their places), so the two boundaries interact. ", "Its other forms may differ from it only in their grains' thickness.", "In r²SCAN and PBEsol the cleaved cell is spin-polarised.", "In HSE06 the bicrystal is spin-polarised."]}, "run_times": ["search for the boundary's low forms, on Tersoff's potential for silicon (in LAMMPS) and the learned potential PET-MAD, 2 runs: 1,187 to 1,572 s each on 16 vCPUs (Intel Xeon).", "search for the boundary's low forms, on Kumagai's potential for silicon (in LAMMPS) and the learned potential PET-MAD, 2 runs: 1,214 to 1,620 s each on 16 vCPUs (Intel Xeon).", "r²SCAN relaxation of the bulk, in our DFT code (2 atoms): 6 s on 16 vCPUs (AMD EPYC).", "r²SCAN relaxation of one form of the boundary, with single points of it and of the perfect crystal, in our DFT code, 3 runs (228 to 240 atoms): 221 to 337 s each on 32 vCPUs (AMD EPYC).", "r²SCAN relaxation of one form of the boundary, with single points of it and of the perfect crystal, in our DFT code, 2 runs (124 atoms): 228 to 281 s each on 16 vCPUs (AMD EPYC, Intel Xeon).", "r²SCAN single points of the bicrystal and the perfect crystal, in our DFT code (232 atoms): 381 s on 32 vCPUs (AMD EPYC).", "search for the weakest cut, on the learned potential PET-MAD (232 atoms): 276 s on 16 vCPUs (AMD EPYC).", "r²SCAN relaxation and single point of the cleaved cell, in our DFT code, 2 runs (232 atoms): 3,241 to 3,806 s each on 32 vCPUs (AMD EPYC).", "HSE06 relaxation of the bulk, in our DFT code (2 atoms): 26 s on 16 vCPUs (AMD EPYC).", "HSE06 single points of the bicrystal and the perfect crystal, in our DFT code (232 atoms): 276 s on one H100.", "HSE06 single point of the cleaved cell, in our DFT code (232 atoms): 87 s on one H100.", "PBEsol relaxation of the bulk, in our DFT code (2 atoms): 5 s on 16 vCPUs (AMD EPYC).", "PBEsol single points of the bicrystal and the perfect crystal, in our DFT code (232 atoms): 26 s on one H100.", "PBEsol single point of the cleaved cell, in our DFT code (232 atoms): 58 s on one H100.", "r²SCAN single points of the bicrystal and the perfect crystal, in our DFT code, 2 runs (228 to 240 atoms): 32 to 43 s each on one H100.", "search for the perfect crystal's weakest flat cut, on the learned potential PET-MAD (50 atoms): 34 s on 8 vCPUs (Intel Xeon).", "r²SCAN relaxation and single point of the cleaved cell, in our DFT code (50 atoms): 22 s on one H100.", "r²SCAN relaxation and single point of the cleaved cell, in our DFT code (18 atoms): 65 s on 8 vCPUs (AMD EPYC)."]}